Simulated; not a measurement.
{"property": "energy of a planar fault", "host": "AlAs", "host_structure": "zinc-blende", "fault": "antiphase boundary on (1 1 0)", "condition": "2×10²⁰ free electrons per cm³", "series": ["The antiphase boundary on (1 1 0) in zinc-blende AlAs, by free carriers"], "definition": "The energy is the excess over the perfect crystal, for each unit of the fault's area. The two elements change places across the boundary, so that as built like atoms bond, as many of each. As it relaxed, its two sides moved 0.5 Å sideways from the ideal structure's. The carriers have a uniform background of opposite charge in place of dopants, in the neutral crystal's lattice. The smearing weakens their binding, and a deep level can draw only on the carriers of this short cell.", "method": "r²SCAN, with plane waves and PAW, in a periodic cell of 60 atoms with no vacuum, and two boundaries in its 60 Å. Its structure was searched for in the unstrained neutral crystal. The learned potential PET-MAD relaxed 4 shaken starts, and 4 in cells doubled in the plane. r²SCAN relaxed the ideal structure, the potential's lowest and a shake of the best, with the atoms and the cell's third vector free. No atom was added or removed. The best was then shaken and relaxed again with the free carriers, so a quite different form that this favours would be missed. The plane waves faded out smoothly about a cutoff of 390 eV, with Gaussian smearing of 0.1 eV, and energies are taken to zero width. It was relaxed on 13×9×1 k-points, and its energy is on 25×18×2. The DFT code's search for lower electronic states ran on each final structure, and included magnetic ones. HSE06, PBEsol and LDA repeated it as single points on r²SCAN's structures, at 300, 300 and 300 eV. The structures were scaled by 0.999 for PBEsol and 0.991 for LDA, which brings the pure host to that functional's own volume. HSE06 took the coarser mesh, and its energies add r²SCAN's change from that to the finer one. There is no spin–orbit coupling, and no vibration or temperature. Neighbours are listed out to 3.00 Å, or to 1.22 times the nearest one's distance if that is more.", "known_errors": "Boundaries of this sort haven't been checked against measurements. Cells half as long again moved 14 faults' energies by 1.2 mJ/m² (0.5%) on average, and at most by 9 (2.5%). A search with about three times the starts changed none of 19 boundaries drawn at random. The effect of strain or of carriers hasn't been checked against measurements.", "fault_energy_mJ_per_m2": {"r2SCAN": 972, "HSE06": 922, "PBEsol": 847, "LDA": 881}, "agreement": "The methods agree on the sign. They span 125, or 14% of their mean size.", "at_the_fault_r2SCAN": {"energy_for_each_cell_of_the_plane_meV": 1383.0, "area_of_that_cell_ang2": 22.8, "on_the_coarser_mesh_mJ_per_m2": 972, "expansion_along_the_normal_ang": 0.106, "nearest_inequivalent_atoms": [{"element": "Al", "height_ang": -5.09, "neighbours_ang": "1 As at 2.443, 3 As at 2.458"}, {"element": "As", "height_ang": -5.05, "neighbours_ang": "2 Al at 2.459, 2 Al at 2.469"}, {"element": "As", "height_ang": -3.1, "neighbours_ang": "1 Al at 2.443, 2 Al at 2.450, 1 Al at 2.463"}, {"element": "Al", "height_ang": -3.04, "neighbours_ang": "2 As at 2.450, 1 As at 2.471, 1 As at 2.492"}, {"element": "As", "height_ang": -1.08, "neighbours_ang": "1 As at 2.462, 2 Al at 2.486, 1 Al at 2.492"}, {"element": "Al", "height_ang": -0.99, "neighbours_ang": "1 As at 2.463, 2 As at 2.486, 1 Al at 2.539"}]}, "perfect_crystal_r2SCAN": {"space_group": "F-43m (216)", "unstrained_cell_to_which_the_indices_refer": {"a_ang": 5.679, "b_ang": 5.679, "c_ang": 5.679, "alpha": 90.0, "beta": 90.0, "gamma": 90.0}, "bulk_modulus_at_fixed_shape_and_sites_GPa": 76, "unstrained_gap_eV": 1.81, "atoms": [{"element": "Al", "neighbours_ang": "4 As at 2.459", "bader_charge_e": 2.11}, {"element": "As", "neighbours_ang": "4 Al at 2.459", "bader_charge_e": -2.12}]}, "structure_r2SCAN": {"space_group": "Pmma (51)", "cell_ang": [[4.016, 0.0, 0.0], [0.0, 5.679, 0.0], [0.0, 0.0, 60.446]], "atoms_ang": ["Al 2.007 3.070 0.898", "As -0.001 4.491 0.901", "Al -0.001 0.230 2.912", "As 2.007 1.650 2.903", "Al 2.007 3.070 4.909", "As -0.001 4.491 4.923", "Al -0.001 0.232 6.938", "As 2.007 1.650 6.911", "Al 2.007 3.070 8.914", "As -0.001 4.489 8.953", "Al -0.001 0.251 10.960", "As 2.007 1.654 10.905", "Al 2.007 2.927 13.013", "As -0.001 4.389 12.918", "As -0.001 -0.124 15.087", "Al 2.007 1.338 14.993", "As 2.007 2.611 17.101", "Al -0.001 4.014 17.045", "As -0.001 -0.224 19.052", "Al 2.007 1.195 19.092", "As 2.007 2.615 21.094", "Al -0.001 4.033 21.068", "As -0.001 -0.226 23.082", "Al 2.007 1.195 23.096", "As 2.007 2.615 25.102", "Al -0.001 4.035 25.093", "As -0.001 -0.226 27.104", "Al 2.007 1.195 27.107", "As 2.007 2.615 29.114", "Al -0.001 4.035 29.114", "As -0.001 -0.226 31.124", "Al 2.007 1.195 31.121", "As 2.007 2.615 33.126", "Al -0.001 4.035 33.135", "As -0.001 -0.226 35.146", "Al 2.007 1.195 35.132", "As 2.007 2.615 37.134", "Al -0.001 4.033 37.161", "As -0.001 -0.224 39.176", "Al 2.007 1.195 39.137", "As 2.007 2.611 41.127", "Al -0.001 4.014 41.183", "As -0.001 -0.124 43.141", "Al 2.007 1.338 43.235", "Al 2.007 2.927 45.216", "As -0.001 4.389 45.310", "Al -0.001 0.251 47.268", "As 2.007 1.654 47.324", "Al 2.007 3.070 49.314", "As -0.001 4.489 49.275", "Al -0.001 0.232 51.290", "As 2.007 1.650 51.317", "Al 2.007 3.070 53.319", "As -0.001 4.491 53.305", "Al -0.001 0.230 55.316", "As 2.007 1.650 55.325", "Al 2.007 3.070 57.330", "As -0.001 4.491 57.327", "Al -0.001 0.230 59.337", "As 2.007 1.650 59.337"]}, "notes_on_the_results": {"doubts": ["In HSE06 the DFT code warned of excitonic_instability. That is a numerical caution on a cell with little or no gap, and not a finding."]}, "run_times": ["r²SCAN relaxation of the perfect crystal, in the DFT code (2 atoms): 7 s on 8 vCPUs (AMD EPYC).", "a search of a boundary's structures on the learned potential PET-MAD (60 atoms): 44 s on 16 vCPUs (AMD EPYC).", "r²SCAN relaxation of a fault, with single points of it and of the perfect crystal, in the DFT code (60 atoms): 628 s on 16 vCPUs (AMD EPYC).", "r²SCAN relaxation of a fault under its strain or carriers, with single points of it and of the perfect crystal, in the DFT code, in which at least one calculation stopped for want of memory (60 atoms): 1,518 s on 16 vCPUs (AMD EPYC).", "HSE06 single points on r²SCAN's structures, in the DFT code (60 atoms): 853 s on 16 vCPUs (AMD EPYC).", "PBEsol search for the perfect crystal's volume, in the DFT code (2 atoms): 4 s on 8 vCPUs (AMD EPYC).", "PBEsol single points on r²SCAN's structures, in the DFT code (60 atoms): 844 s on 32 vCPUs (Intel Xeon).", "LDA search for the perfect crystal's volume, in the DFT code (2 atoms): 10 s on 8 vCPUs (Intel Xeon).", "LDA single points on r²SCAN's structures, in the DFT code (60 atoms): 298 s on 32 vCPUs (Intel Xeon)."]}